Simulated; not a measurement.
{"material": "P6₃/mmc C(0001) on R-3m CuInO₂(01-12)", "family": "metals on semiconductors and insulators", "design": {"substrate": "CuInO2", "film": "C P6_3/mmc", "fit": 1}, "method": "One abrupt interface between two stoichiometric slabs in vacuum, at 0 K, with the film strained to the substrate. Indices are on the axes of each space group's standard setting. Each crystal was relaxed beforehand in r²SCAN+rVV10 in VASP. The learned potential PET-MAD ranked its faces and endings, and with D3 chose the arrangement, and but for magnetic metals and some other magnets set the film's thinning and inner displacements and each slab's far face, which DFT holds as they are. r²SCAN+rVV10 in our DFT code (PAW, 480 eV, dipole correction) relaxed up to 6 Å on each side of the interface, and the same atoms of each slab alone, for up to three pairs of endings. The values are those of the pair with the highest work of separation less the cost of its two cuts, which is the potential's less what the bare slabs gain in DFT. Band edges are those of the unstrained bulk crystals in HSE06, plus any spin–orbit shift from r²SCAN in VASP, lined up by the atoms' potentials in each slab's middle, and followed to the interface along any field there.", "check_against_measurements": {"summary": "The barriers were compared with published measurements on 249 pairs, whatever face was measured and with a pair's two barriers related by its measured gap, and were 0.45 eV off for electrons and 0.53 for holes (root mean square), with the largest misses on wide gaps. Their differences between two substrates under one metal beat predicting none, though for electrons only narrowly without the gaps of over 5 eV, but those between two metals on one substrate didn't: they were 0.44 eV off against 0.38, though 70% of those measured at 0.2 eV or more had the right sign. The works were compared with those of 62 pairs, mostly from liquid drops on ceramics or glass and then raised by 28% (the median by which the solid metals' calculated surface energies exceed their liquids' measured surface tensions), and were 0.76 J/m² too high on average, most of all on nitrides, SiC and diamond, and their differences were worse than predicting none (1.04 against 0.54 J/m²). The dipole is unchecked. Where two metals' barriers were calculated to differ by 0.65 eV or more, the measured difference was typically a third of that, so a ranking of metals is the calculation's, and may not hold in real contacts. The 25 electron barriers that were calculated at 0.6 eV or less, with 1.5 eV or more for holes, were 0.5 eV too low on average. About a fifth of the library was added after this comparison: most of its magnets, ordered alloys and semimetals, every crystal of over 24 atoms, and those with Pr, Nd or a noble gas. Eleven electron barriers with those metals, seven of them Cr's, were then 0.77 eV off, or 0.43 without Cr on BN, which was 2.2 eV too low. Three more were stopped unfinished.", "properties": {"electron barrier": {"bar": "missed, with an error in a change of substrate of 0.63 eV, against a bar of 0.40 and 1.31 for predicting no change", "least_change_taken_as_resolved": "0.65 eV"}, "hole barrier": {"bar": "missed, with an error in a change of substrate of 0.80 eV, against a bar of 0.40 and 1.71 for predicting no change", "least_change_taken_as_resolved": "0.8 eV"}}, "failed": {"a barrier's change between two metals on one substrate": "an error of 0.44 eV, against a bar of 0.40 and 0.38 for predicting no change", "work of separation": "an error in a change of 1.04 J/m², against a bar of 0.45 and 0.54 for predicting no change"}}, "known_limit": "Against measurements of liquid metals on crystals with a gap, this method's works of separation did worse than predicting no change. They are those of ideal, clean faces, and can be many times the measured ones, above all on diamond, SiC and nitrides. Our DFT code often warns that a k-mesh, which is shifted off Γ, lacks the crystal's symmetry. For 107 bulk crystals with that warning, the HSE06 gaps were within 0.1 eV of VASP's. Its effect on the slabs is untested.", "warnings": ["Nothing tests how far the two crystals would react in time, or whether this interface could be grown. Other faces, endings or oxygen contents can give very different values."], "caution": "Some of these results are doubtful; see the notes after them.", "substrate": {"formula": "CuInO2", "space_group": "R-3m", "lattice_lengths_A": [3.299, 3.299, 17.358], "face": "(01-12)", "cells_in_the_ending": 1, "outer_planes_before_relaxing": "O, CuIn at 0.6 Å, O at 1.1 Å, O at 2.7 Å", "on_the_relaxed_bare_face": "each element's outermost atom lies at a depth of 0.0 Å for O, 0.6 Å for Cu and 0.6 Å for In", "hse06_gap_eV": 1.69, "r2scan_rvv10_gap_without_spin_orbit_coupling_eV": 0.66, "spin_orbit_coupling_included": true, "bare_ionisation_energy_eV": 5.67, "bare_electron_affinity_eV": 3.98}, "film": {"formula": "C", "space_group": "P6_3/mmc", "lattice_lengths_A": [2.456, 2.456, 6.64], "face": "(0001)", "cells_in_the_ending": 1, "outer_planes_before_relaxing": "C₂, C₂ at 3.3 Å", "note": "The lattice lengths are the unstrained crystal's, and the bare levels the strained film's.", "bare_work_function_eV": 4.42}, "fit": "15 cells of C(0001) on 4 of CuInO₂(01-12), with [25-70] along [4-1-3-1], in 80.4 Å² and 264 atoms; the film is strained by +3.4% and −0.8% in the plane and +0.3% along its normal", "values": {"electron_barrier_eV": 0.75, "hole_barrier_eV": 0.93, "work_of_separation_J_per_m2": 0.39, "shortest_distance_across_A": 2.88, "interface_dipole_eV": -0.32}, "standard_errors": {}, "definitions": {"electron_barrier_eV": "The substrate's conduction edge less the Fermi level.", "hole_barrier_eV": "The Fermi level less the substrate's valence edge.", "work_of_separation_J_per_m2": "The energy to part the interface into two relaxed slabs, with the film still strained.", "shortest_distance_across_A": "The shortest distance between an atom of the substrate and one of the film.", "interface_dipole_eV": "How far joining raises the film's levels against the substrate's, from where a common vacuum level puts them."}, "search": ["the learned potential PET-MAD, with D3's dispersion, relaxed 32 placings, and has a work of separation of 0.32 J/m² for this one", "CuInO₂ ends, before relaxing and in one cell of its face, in O, CuIn at 0.6 Å, O at 1.1 Å, O at 2.7 Å", "C ends, before relaxing and in one cell of its face, in C₂, C₂ at 3.3 Å"], "other_endings": [], "bonding": "shortest distance across 2.88 Å (C–O, the film's atom first); contacts within 1.17 times their covalent radii and 0.7 Å of both atoms' shortest: none", "structure": {"cell_A": [[6.599, 6.091, 0.0], [-6.599, 6.091, 0.0], [0.0, 0.0, 50.4]], "symbols": "O Cu In O O Cu In O O Cu In O O Cu In O O Cu In O O Cu In O O Cu In O O Cu In O O Cu In O O Cu In O O Cu In O O Cu In O O Cu In O O Cu In O O Cu In O O Cu In O O Cu In O O Cu In O O Cu In O O Cu In O O Cu In O O Cu In O O Cu In O O Cu In O O Cu In O O Cu In O O Cu In O O Cu In O O Cu In O O Cu In O O Cu In O O Cu In O O Cu In O O Cu In O O Cu In O O Cu In O C C C C C C C C C C C C C C C C C C C C C C C C C C C C C C C C C C C C C C C C C C C C C C C C C C C C C C C C C C C C C C C C C C C C C C C C C C C C C C C C C C C C C C C C C C C C C C C C C C C C C C C C C C C C C C C C C C C C C C C C", "substrate_atoms": 144, "positions_from_the_learned_potential_A": [[-0.0, 6.73, 7.23], [0.0, 11.1, 7.83], [-1.65, 7.86, 7.83], [0.0, 9.3, 8.26], [-1.65, 7.69, 9.98], [4.95, 5.95, 10.54], [-0.0, 9.02, 10.44], [-1.65, 10.3, 11.04], [-0.0, 8.56, 12.59], [-0.0, 6.82, 13.16], [-1.65, 9.87, 13.16], [-0.0, 11.17, 13.74], [-1.65, 9.46, 15.31], [-1.65, 7.72, 15.88], [-0.0, 10.76, 15.88], [4.95, 5.98, 16.45], [-0.0, 10.35, 18.02], [-0.0, 8.61, 18.59], [4.95, 5.56, 18.59], [-0.0, 6.87, 19.17], [4.95, 5.15, 20.73], [-1.65, 9.5, 21.31], [-0.0, 6.46, 21.31], [-1.65, 7.76, 21.88], [-0.0, 12.14, 23.45], [-0.0, 10.4, 24.02], [-1.65, 7.35, 24.02], [-3.3, 8.66, 24.59], [-1.65, 6.92, 26.15], [4.95, 5.17, 26.66], [0.0, 8.22, 26.74], [-1.65, 9.53, 27.21], [-0.0, 7.91, 28.92], [-3.29, 6.12, 29.31], [-1.65, 9.32, 29.37], [3.3, 4.39, 29.86], [-3.3, 6.73, 7.23], [3.3, 5.0, 7.83], [1.65, 1.77, 7.83], [3.3, 3.21, 8.26], [1.65, 1.6, 9.98], [1.65, 5.95, 10.54], [-3.3, 9.02, 10.44], [1.65, 4.2, 11.04], [-3.3, 8.56, 12.59], [-3.3, 6.82, 13.16], [1.65, 3.78, 13.16], [3.3, 5.08, 13.74], [1.65, 3.36, 15.31], [1.65, 1.62, 15.88], [3.3, 4.67, 15.88], [1.65, 5.98, 16.45], [3.3, 4.26, 18.02], [-3.3, 8.61, 18.59], [1.65, 5.56, 18.59], [-3.3, 6.87, 19.17], [1.65, 5.15, 20.73], [1.65, 3.41, 21.31], [-3.3, 6.46, 21.31], [1.65, 1.67, 21.88], [3.3, 6.04, 23.45], [3.3, 4.3, 24.02], [-4.95, 7.35, 24.02], [0.0, 2.57, 24.59], [-4.95, 6.92, 26.15], [1.65, 5.17, 26.66], [-3.3, 8.21, 26.73], [1.65, 3.43, 27.21], [-3.3, 7.91, 28.92], [-0.01, 0.03, 29.31], [1.65, 3.23, 29.36], [-0.0, 4.39, 29.86], [3.3, 6.73, 7.23], [-3.3, 5.0, 7.83], [1.65, 7.86, 7.83], [-3.3, 3.21, 8.26], [1.65, 7.69, 9.98], [-4.95, 5.95, 10.54], [3.3, 9.02, 10.44], [1.65, 10.3, 11.04], [3.3, 8.56, 12.59], [3.3, 6.82, 13.16], [1.65, 9.87, 13.16], [-3.3, 5.08, 13.74], [1.65, 9.46, 15.31], [1.65, 7.72, 15.88], [-3.3, 4.67, 15.88], [-4.95, 5.98, 16.45], [-3.3, 4.26, 18.02], [3.3, 8.61, 18.59], [-4.95, 5.56, 18.59], [3.3, 6.87, 19.17], [-4.95, 5.15, 20.73], [1.65, 9.5, 21.31], [3.3, 6.46, 21.31], [1.65, 7.76, 21.88], [-3.3, 6.04, 23.45], [-3.3, 4.3, 24.02], [1.65, 7.35, 24.02], [0.0, 8.66, 24.59], [1.65, 6.92, 26.15], [-4.95, 5.17, 26.66], [3.3, 8.21, 26.74], [1.65, 9.53, 27.21], [3.3, 7.91, 28.92], [-0.01, 6.12, 29.31], [1.65, 9.32, 29.37], [-0.0, 10.48, 29.86], [-0.0, 0.64, 7.23], [0.0, 5.0, 7.83], [-1.65, 1.77, 7.83], [0.0, 3.21, 8.26], [-1.65, 1.6, 9.98], [-1.65, 5.95, 10.54], [-0.0, 2.92, 10.44], [-1.65, 4.2, 11.04], [-0.0, 2.47, 12.59], [-0.0, 0.73, 13.16], [-1.65, 3.78, 13.16], [-0.0, 5.08, 13.74], [-1.65, 3.36, 15.31], [-1.65, 1.62, 15.88], [-0.0, 4.67, 15.88], [-1.65, 5.98, 16.45], [-0.0, 4.26, 18.02], [-0.0, 2.52, 18.59], [-1.65, 5.56, 18.59], [-0.0, 0.78, 19.17], [-1.65, 5.15, 20.73], [-1.65, 3.41, 21.31], [-0.0, 0.37, 21.31], [-1.65, 1.67, 21.88], [-0.0, 6.04, 23.45], [-0.0, 4.3, 24.02], [4.95, 7.35, 24.02], [3.3, 8.66, 24.59], [4.95, 6.92, 26.15], [-1.65, 5.17, 26.66], [-0.0, 2.12, 26.74], [-1.65, 3.44, 27.21], [0.0, 1.82, 28.92], [3.31, 6.12, 29.31], [-1.65, 3.22, 29.37], [-3.3, 4.39, 29.86], [-1.15, 9.14, 43.17], [-0.41, 7.92, 43.17], [-1.2, 9.16, 39.64], [-1.94, 7.94, 39.64], [-1.17, 9.17, 36.14], [-0.43, 7.95, 36.13], [-1.27, 9.19, 32.66], [-2.01, 7.97, 32.64], [1.05, 7.92, 43.17], [1.79, 6.7, 43.17], [1.0, 7.94, 39.64], [0.26, 6.72, 39.64], [1.03, 7.95, 36.14], [1.77, 6.73, 36.14], [0.93, 7.97, 32.65], [0.19, 6.75, 32.65], [3.25, 6.7, 43.17], [3.99, 5.48, 43.17], [3.2, 6.72, 39.64], [2.46, 5.5, 39.64], [3.23, 6.73, 36.13], [3.97, 5.51, 36.14], [3.13, 6.75, 32.66], [2.39, 5.54, 32.69], [-3.35, 7.92, 43.17], [-2.61, 6.7, 43.17], [-3.4, 7.94, 39.64], [-4.14, 6.72, 39.64], [-3.37, 7.95, 36.13], [-2.63, 6.73, 36.13], [-3.47, 7.98, 32.66], [-4.21, 6.76, 32.67], [-1.15, 6.7, 43.17], [-0.41, 5.48, 43.17], [-1.2, 6.72, 39.64], [-1.94, 5.5, 39.64], [-1.17, 6.73, 36.13], [-0.43, 5.51, 36.14], [-1.27, 6.76, 32.65], [-2.01, 5.54, 32.67], [1.05, 5.48, 43.17], [1.79, 4.27, 43.17], [1.0, 5.5, 39.64], [0.26, 4.28, 39.64], [1.03, 5.52, 36.14], [1.77, 4.3, 36.14], [0.93, 5.54, 32.69], [0.19, 4.32, 32.7], [3.25, 4.27, 43.17], [-2.61, 9.14, 43.17], [3.2, 4.28, 39.64], [2.46, 3.06, 39.64], [3.23, 4.3, 36.13], [-2.63, 9.17, 36.14], [3.13, 4.32, 32.69], [2.39, 3.1, 32.67], [-5.55, 6.7, 43.17], [-4.81, 5.48, 43.17], [-5.6, 6.72, 39.64], [0.26, 11.59, 39.64], [-5.57, 6.73, 36.14], [-4.83, 5.52, 36.14], [-5.67, 6.76, 32.67], [0.19, 11.63, 32.69], [-3.35, 5.48, 43.17], [-2.61, 4.27, 43.17], [-3.4, 5.5, 39.64], [-4.14, 4.28, 39.64], [-3.37, 5.51, 36.14], [-2.64, 4.3, 36.13], [-3.47, 5.54, 32.68], [-4.21, 4.32, 32.7], [-1.15, 4.27, 43.17], [-0.41, 3.05, 43.17], [-1.2, 4.28, 39.64], [-1.94, 3.06, 39.64], [-1.18, 4.3, 36.14], [-0.44, 3.08, 36.14], [-1.27, 4.32, 32.69], [-2.01, 3.1, 32.66], [1.05, 3.05, 43.17], [1.79, 1.83, 43.17], [1.0, 3.06, 39.64], [0.26, 1.85, 39.64], [1.03, 3.08, 36.14], [1.77, 1.86, 36.14], [0.93, 3.11, 32.67], [0.19, 1.88, 32.65], [1.05, 10.36, 43.17], [1.79, 9.14, 43.17], [1.0, 10.37, 39.64], [0.26, 9.16, 39.64], [1.03, 10.39, 36.14], [1.77, 9.17, 36.14], [0.93, 10.41, 32.7], [0.19, 9.19, 32.67], [3.25, 9.14, 43.17], [3.99, 7.92, 43.17], [3.2, 9.16, 39.64], [2.46, 7.94, 39.64], [3.23, 9.17, 36.12], [3.97, 7.95, 36.13], [3.13, 9.19, 32.68], [2.39, 7.97, 32.65], [-1.15, 1.83, 43.17], [-0.41, 0.61, 43.17], [-1.2, 1.85, 39.64], [4.66, 6.72, 39.64], [-1.17, 1.86, 36.13], [-0.43, 0.64, 36.13], [-1.27, 1.88, 32.64], [4.59, 6.76, 32.65], [5.45, 5.48, 43.17], [-0.41, 10.36, 43.17], [5.4, 5.5, 39.64], [-1.94, 10.37, 39.64], [5.43, 5.52, 36.14], [-0.43, 10.39, 36.14], [5.33, 5.54, 32.68], [4.59, 4.32, 32.68]], "relaxed_positions_A": [[-0.0, 6.73, 7.23], [0.0, 11.1, 7.83], [-1.65, 7.86, 7.83], [0.0, 9.3, 8.26], [-1.65, 7.69, 9.98], [4.95, 5.95, 10.54], [-0.0, 9.02, 10.44], [-1.65, 10.3, 11.04], [0.0, 8.56, 12.59], [0.0, 6.82, 13.16], [-1.65, 9.87, 13.16], [0.0, 11.17, 13.74], [-1.65, 9.46, 15.31], [-1.65, 7.72, 15.88], [0.0, 10.76, 15.88], [4.95, 5.98, 16.45], [0.0, 10.35, 18.02], [0.0, 8.61, 18.59], [4.95, 5.56, 18.59], [0.0, 6.87, 19.17], [4.95, 5.15, 20.73], [-1.65, 9.5, 21.31], [0.0, 6.46, 21.31], [-1.65, 7.76, 21.88], [0.0, 12.14, 23.45], [0.0, 10.4, 24.02], [-1.65, 7.35, 24.02], [-3.3, 8.66, 24.59], [-1.65, 6.94, 26.16], [4.95, 5.19, 26.65], [-0.0, 8.23, 26.74], [-1.65, 9.55, 27.22], [0.0, 7.96, 28.94], [-3.3, 6.17, 29.36], [-1.65, 9.37, 29.36], [3.3, 4.44, 29.9], [-3.3, 6.73, 7.23], [3.3, 5.0, 7.83], [1.65, 1.77, 7.83], [3.3, 3.21, 8.26], [1.65, 1.6, 9.98], [1.65, 5.95, 10.54], [-3.3, 9.02, 10.44], [1.65, 4.2, 11.04], [-3.3, 8.56, 12.59], [-3.3, 6.82, 13.16], [1.65, 3.78, 13.16], [3.3, 5.08, 13.74], [1.65, 3.36, 15.31], [1.65, 1.62, 15.88], [3.3, 4.67, 15.88], [1.65, 5.98, 16.45], [3.3, 4.26, 18.02], [-3.3, 8.61, 18.59], [1.65, 5.56, 18.59], [-3.3, 6.87, 19.17], [1.65, 5.15, 20.73], [1.65, 3.41, 21.31], [-3.3, 6.46, 21.31], [1.65, 1.67, 21.88], [3.3, 6.04, 23.45], [3.3, 4.3, 24.02], [-4.95, 7.35, 24.02], [0.0, 2.57, 24.59], [-4.95, 6.94, 26.16], [1.65, 5.19, 26.65], [-3.3, 8.23, 26.74], [1.65, 3.46, 27.21], [-3.3, 7.95, 28.94], [-0.0, 0.08, 29.36], [1.65, 3.29, 29.36], [-0.0, 4.44, 29.9], [3.3, 6.73, 7.23], [-3.3, 5.0, 7.83], [1.65, 7.86, 7.83], [-3.3, 3.21, 8.26], [1.65, 7.69, 9.98], [-4.95, 5.95, 10.54], [3.3, 9.02, 10.44], [1.65, 10.3, 11.04], [3.3, 8.56, 12.59], [3.3, 6.82, 13.16], [1.65, 9.87, 13.16], [-3.3, 5.08, 13.74], [1.65, 9.46, 15.31], [1.65, 7.72, 15.88], [-3.3, 4.67, 15.88], [-4.95, 5.98, 16.45], [-3.3, 4.26, 18.02], [3.3, 8.61, 18.59], [-4.95, 5.56, 18.59], [3.3, 6.87, 19.17], [-4.95, 5.15, 20.73], [1.65, 9.5, 21.31], [3.3, 6.46, 21.31], [1.65, 7.76, 21.88], [-3.3, 6.04, 23.45], [-3.3, 4.3, 24.02], [1.65, 7.35, 24.02], [0.0, 8.66, 24.59], [1.65, 6.94, 26.16], [-4.95, 5.19, 26.65], [3.3, 8.23, 26.74], [1.65, 9.55, 27.21], [3.3, 7.95, 28.94], [-0.0, 6.17, 29.36], [1.65, 9.38, 29.35], [-0.0, 10.53, 29.91], [-0.0, 0.64, 7.23], [0.0, 5.0, 7.83], [-1.65, 1.77, 7.83], [0.0, 3.21, 8.26], [-1.65, 1.6, 9.98], [-1.65, 5.95, 10.54], [-0.0, 2.92, 10.44], [-1.65, 4.2, 11.04], [0.0, 2.47, 12.59], [0.0, 0.73, 13.16], [-1.65, 3.78, 13.16], [0.0, 5.08, 13.74], [-1.65, 3.36, 15.31], [-1.65, 1.62, 15.88], [0.0, 4.67, 15.88], [-1.65, 5.98, 16.45], [0.0, 4.26, 18.02], [0.0, 2.52, 18.59], [-1.65, 5.56, 18.59], [0.0, 0.78, 19.17], [-1.65, 5.15, 20.73], [-1.65, 3.41, 21.31], [0.0, 0.37, 21.31], [-1.65, 1.67, 21.88], [0.0, 6.04, 23.45], [0.0, 4.3, 24.02], [4.95, 7.35, 24.02], [3.3, 8.66, 24.59], [4.95, 6.94, 26.16], [-1.65, 5.19, 26.65], [-0.0, 2.14, 26.74], [-1.65, 3.46, 27.22], [0.0, 1.86, 28.94], [3.3, 6.17, 29.36], [-1.65, 3.28, 29.36], [-3.3, 4.44, 29.91], [-1.21, 9.16, 42.94], [-0.47, 7.94, 42.94], [-1.26, 9.17, 39.41], [-2.0, 7.96, 39.41], [-1.17, 9.18, 36.1], [-0.44, 7.96, 36.1], [-1.26, 9.19, 32.75], [-2.0, 7.97, 32.74], [0.99, 7.94, 42.94], [1.73, 6.72, 42.94], [0.94, 7.96, 39.41], [0.2, 6.74, 39.41], [1.03, 7.97, 36.1], [1.76, 6.75, 36.1], [0.94, 7.97, 32.74], [0.2, 6.75, 32.75], [3.19, 6.72, 42.94], [3.93, 5.5, 42.94], [3.14, 6.74, 39.41], [2.4, 5.52, 39.41], [3.23, 6.74, 36.1], [3.96, 5.53, 36.1], [3.14, 6.75, 32.75], [2.4, 5.53, 32.77], [-3.41, 7.94, 42.94], [-2.67, 6.72, 42.94], [-3.46, 7.96, 39.41], [-4.2, 6.74, 39.41], [-3.37, 7.96, 36.1], [-2.63, 6.74, 36.1], [-3.46, 7.97, 32.75], [-4.19, 6.75, 32.76], [-1.21, 6.72, 42.94], [-0.47, 5.5, 42.94], [-1.26, 6.74, 39.41], [-2.0, 5.52, 39.41], [-1.17, 6.74, 36.1], [-0.43, 5.52, 36.1], [-1.26, 6.75, 32.75], [-2.0, 5.53, 32.76], [0.99, 5.5, 42.94], [1.73, 4.28, 42.94], [0.94, 5.52, 39.41], [0.2, 4.3, 39.41], [1.03, 5.53, 36.1], [1.76, 4.31, 36.1], [0.94, 5.53, 32.77], [0.2, 4.32, 32.78], [3.19, 4.28, 42.94], [-2.67, 9.16, 42.94], [3.14, 4.3, 39.41], [2.4, 3.08, 39.41], [3.23, 4.31, 36.1], [-2.63, 9.18, 36.1], [3.14, 4.32, 32.78], [2.4, 3.1, 32.76], [-5.61, 6.72, 42.94], [-4.87, 5.5, 42.94], [-5.66, 6.74, 39.41], [0.2, 11.61, 39.41], [-5.57, 6.74, 36.1], [-4.83, 5.52, 36.1], [-5.66, 6.75, 32.75], [0.2, 11.62, 32.77], [-3.41, 5.5, 42.94], [-2.67, 4.28, 42.94], [-3.46, 5.52, 39.41], [-4.2, 4.3, 39.41], [-3.37, 5.53, 36.1], [-2.63, 4.31, 36.1], [-3.46, 5.53, 32.77], [-4.2, 4.32, 32.78], [-1.21, 4.28, 42.94], [-0.47, 3.07, 42.94], [-1.26, 4.3, 39.41], [-2.0, 3.08, 39.41], [-1.17, 4.31, 36.1], [-0.43, 3.09, 36.1], [-1.26, 4.32, 32.77], [-2.0, 3.1, 32.75], [0.99, 3.07, 42.94], [1.73, 1.85, 42.94], [0.94, 3.08, 39.41], [0.2, 1.86, 39.41], [1.03, 3.09, 36.1], [1.76, 1.87, 36.1], [0.94, 3.1, 32.76], [0.2, 1.88, 32.74], [0.99, 10.37, 42.94], [1.73, 9.16, 42.94], [0.94, 10.39, 39.41], [0.2, 9.17, 39.41], [1.03, 10.4, 36.1], [1.77, 9.18, 36.1], [0.94, 10.41, 32.78], [0.2, 9.19, 32.76], [3.19, 9.16, 42.94], [3.93, 7.94, 42.94], [3.14, 9.17, 39.41], [2.4, 7.96, 39.41], [3.23, 9.18, 36.1], [3.96, 7.96, 36.1], [3.14, 9.19, 32.76], [2.4, 7.97, 32.75], [-1.21, 1.85, 42.94], [-0.47, 0.63, 42.94], [-1.26, 1.86, 39.41], [4.6, 6.74, 39.41], [-1.17, 1.87, 36.1], [-0.44, 0.65, 36.1], [-1.26, 1.88, 32.74], [4.6, 6.75, 32.75], [5.39, 5.5, 42.94], [-0.47, 10.37, 42.94], [5.34, 5.52, 39.41], [-2.0, 10.39, 39.41], [5.43, 5.53, 36.1], [-0.44, 10.4, 36.1], [5.34, 5.53, 32.76], [4.6, 4.32, 32.77]], "largest_force_eV_per_A": 0.11}, "notes_on_the_results": {"warnings": ["C has few states at its Fermi level, which its faces, strain or doping can therefore move, and it's calculated without spin–orbit coupling."]}, "run_times": ["structure search with the learned potential PET-MAD and D3 (264 atoms): 737 s on 16 vCPUs (Intel Xeon).", "r²SCAN+rVV10 potentials and edges of a bulk crystal in our DFT code (4 atoms): 5 s on 16 vCPUs (AMD EPYC).", "HSE06 band edges of a bulk crystal in our DFT code (4 atoms): 9 s on 16 vCPUs (AMD EPYC).", "r²SCAN+rVV10 relaxation of a slab in our DFT code, 3 runs (120 to 264 atoms): 178 to 1,049 s each on 16 vCPUs (Intel Xeon).", "r²SCAN+rVV10 single point of a slab in our DFT code (264 atoms): 409 s on 60 vCPUs (Intel Xeon).", "r²SCAN+rVV10 single point of a slab in our DFT code, 2 runs (120 to 144 atoms): 85 to 337 s each on 16 vCPUs (Intel Xeon)."]}